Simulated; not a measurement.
{"formula": "KAgCmTe3", "space_group": "Cmcm", "property": "Bader charges", "method": {"name": "r²SCAN+rVV10, with Bader's analysis of the density", "program": "our DFT code", "known_error": "In our tests on over 100 crystals, our DFT code's and VASP's mean charges of an element differed by 0.01 e in the median, and by about 0.3 e at most, in perchlorates, where our DFT code's match a calculation with all the electrons."}, "notes": ["Sites are numbered by element in the order of the structure's list, and are given only where an element's atoms differ by 0.05 e or more.", "A Bader charge is not an oxidation state: in a salt it's usually smaller, and in an alloy it also counts how the atoms share the space.", "Our own script averages the atoms' charges, and gives any maximum of the density on a bond between two like atoms of a non-metal or metalloid to those atoms.", "Electrons between the atoms, as in an electride, count as an atom's unless the density has a maximum there.", "The values leave out spin–orbit coupling.", "The remaining notes are on the crystal's structure and ground state.", "Nearly all the compounds of Cm from which the hull is built are copies of like elements' compounds, so a missing competing phase is likelier than usual."], "caution": "The crystal's structure or ground state is in some doubt; see the notes after the results.", "structure": {"cell": {"a": 4.388, "b": 15.249, "c": 11.621}, "sites": [["K", "4c", 0, 0.2469, 0.25], ["Ag", "4c", 0, 0.5405, 0.25], ["Cm", "4a", 0, 0, 0], ["Te", "4c", 0, 0.9268, 0.25], ["Te", "8f", 0, 0.3606, 0.5504]], "relaxed_in": "r²SCAN+rVV10", "starting_structure": "a guess, made by putting other elements into a structure that a learned potential had relaxed, and scaling its cell"}, "values": {"mean_charges_e": {"K": 0.81, "Ag": 0.01, "Cm": 1.6, "Te": -0.8}, "charges_of_unlike_sites_e": {"Te1": -0.74, "Te2": -0.84}, "mean_basin_volumes_Å3": {"K": 21.8, "Ag": 22.6, "Cm": 21.4, "Te": 42.8}}, "ground_state": {"method": "r²SCAN+rVV10", "program": "our DFT code", "energy_above_hull_meV_per_atom": 68, "magnetic_order": "antiferromagnetic", "kind_of_order_is_decided_in_this_method": false}, "notes_on_the_results": {"notes": ["The remaining notes are on the crystal's structure and ground state.", "The magnetic order is undecided, since the lowest states are too close to rank with confidence.", "Against the structure on which the magnetic orders were first compared, the lowest one's relaxation strains the crystal by up to 2.3% and shifts atoms by up to 0.09 Å.", "r²SCAN+rVV10 can choose the wrong magnetic order in a metal."]}, "run_times": {"this_property": ["Our DFT code, r²SCAN+rVV10 single point with Bader charges (24 atoms, 160 k-points, spin-polarised): 5.0 min on 16 vCPUs (Intel Xeon)."]}}